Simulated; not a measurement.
{"material": "Fd-3m MgCu₂(100) on I4/mmm Ca₄As₂O(001)", "family": "metals on semiconductors and insulators", "design": {"substrate": "Ca4As2O", "film": "MgCu2", "fit": 1}, "method": "One abrupt interface between two stoichiometric slabs in vacuum, at 0 K, with the film strained to the substrate. Indices are on the axes of each space group's standard setting. Each crystal was relaxed beforehand in r²SCAN+rVV10 in VASP. The learned potential PET-MAD ranked its faces and endings, and with D3 chose the arrangement, and but for magnetic metals and some other magnets set the film's thinning and inner displacements and each slab's far face, which DFT holds as they are. r²SCAN+rVV10 in our DFT code (PAW, 480 eV, dipole correction) relaxed up to 6 Å on each side of the interface, and the same atoms of each slab alone, for up to three pairs of endings. The values are those of the pair with the highest work of separation less the cost of its two cuts, which is the potential's less what the bare slabs gain in DFT. Band edges are those of the unstrained bulk crystals in HSE06, plus any spin–orbit shift from r²SCAN in VASP, lined up by the atoms' potentials in each slab's middle, and followed to the interface along any field there.", "check_against_measurements": {"summary": "The barriers were compared with published measurements on 249 pairs, whatever face was measured and with a pair's two barriers related by its measured gap, and were 0.45 eV off for electrons and 0.53 for holes (root mean square), with the largest misses on wide gaps. Their differences between two substrates under one metal beat predicting none, though for electrons only narrowly without the gaps of over 5 eV, but those between two metals on one substrate didn't: they were 0.44 eV off against 0.38, though 70% of those measured at 0.2 eV or more had the right sign. The works were compared with those of 62 pairs, mostly from liquid drops on ceramics or glass and then raised by 28% (the median by which the solid metals' calculated surface energies exceed their liquids' measured surface tensions), and were 0.76 J/m² too high on average, most of all on nitrides, SiC and diamond, and their differences were worse than predicting none (1.04 against 0.54 J/m²). The dipole is unchecked. Where two metals' barriers were calculated to differ by 0.65 eV or more, the measured difference was typically a third of that, so a ranking of metals is the calculation's, and may not hold in real contacts. The 25 electron barriers that were calculated at 0.6 eV or less, with 1.5 eV or more for holes, were 0.5 eV too low on average. About a fifth of the library was added after this comparison: most of its magnets, ordered alloys and semimetals, every crystal of over 24 atoms, and those with Pr, Nd or a noble gas. Eleven electron barriers with those metals, seven of them Cr's, were then 0.77 eV off, or 0.43 without Cr on BN, which was 2.2 eV too low. Three more were stopped unfinished.", "properties": {"electron barrier": {"bar": "missed, with an error in a change of substrate of 0.63 eV, against a bar of 0.40 and 1.31 for predicting no change", "least_change_taken_as_resolved": "0.65 eV"}, "hole barrier": {"bar": "missed, with an error in a change of substrate of 0.80 eV, against a bar of 0.40 and 1.71 for predicting no change", "least_change_taken_as_resolved": "0.8 eV"}}, "failed": {"a barrier's change between two metals on one substrate": "an error of 0.44 eV, against a bar of 0.40 and 0.38 for predicting no change", "work of separation": "an error in a change of 1.04 J/m², against a bar of 0.45 and 0.54 for predicting no change"}}, "known_limit": "Against measurements of liquid metals on crystals with a gap, this method's works of separation did worse than predicting no change. They are those of ideal, clean faces, and can be many times the measured ones, above all on diamond, SiC and nitrides. Our DFT code often warns that a k-mesh, which is shifted off Γ, lacks the crystal's symmetry. For 107 bulk crystals with that warning, the HSE06 gaps were within 0.1 eV of VASP's. Its effect on the slabs is untested.", "warnings": ["Nothing tests how far the two crystals would react in time, or whether this interface could be grown. Other faces, endings or oxygen contents can give very different values."], "substrate": {"formula": "Ca4As2O", "space_group": "I4/mmm", "lattice_lengths_A": [4.53, 4.53, 15.358], "face": "(001)", "cells_in_the_ending": 1, "outer_planes_before_relaxing": "Ca, As at 0.5 Å, Ca₂O at 2.6 Å", "on_the_relaxed_bare_face": "each element's outermost atom lies at a depth of 0.0 Å for Ca, 0.4 Å for As and 2.5 Å for O", "hse06_gap_eV": 1.86, "r2scan_rvv10_gap_without_spin_orbit_coupling_eV": 1.55, "spin_orbit_coupling_included": true, "bare_ionisation_energy_eV": 3.91, "bare_electron_affinity_eV": 2.05}, "film": {"formula": "MgCu2", "space_group": "Fd-3m", "lattice_lengths_A": [6.94, 6.94, 6.94], "face": "(100)", "cells_in_the_ending": 1, "outer_planes_before_relaxing": "Cu₂, Mg at 0.9 Å, Cu₂ at 1.7 Å, Mg at 2.6 Å", "on_the_relaxed_bare_face": "each element's outermost atom lies at a depth of 0.0 Å for Cu and 0.6 Å for Mg", "note": "The lattice lengths are the unstrained crystal's, and the bare levels the strained film's.", "bare_work_function_eV": 4.23}, "fit": "4 cells of MgCu₂(100) on 5 of Ca₄As₂O(001), with [01-1] along [2-10], in 102.6 Å² and 189 atoms; the film is strained by +3.2% and +3.2% in the plane and −3.0% along its normal", "values": {"electron_barrier_eV": 0.6, "hole_barrier_eV": 1.26, "work_of_separation_J_per_m2": 1.19, "shortest_distance_across_A": 2.43, "interface_dipole_eV": 1.58}, "standard_errors": {}, "definitions": {"electron_barrier_eV": "The substrate's conduction edge less the Fermi level.", "hole_barrier_eV": "The Fermi level less the substrate's valence edge.", "work_of_separation_J_per_m2": "The energy to part the interface into two relaxed slabs, with the film still strained.", "shortest_distance_across_A": "The shortest distance between an atom of the substrate and one of the film.", "interface_dipole_eV": "How far joining raises the film's levels against the substrate's, from where a common vacuum level puts them."}, "search": ["the learned potential PET-MAD, with D3's dispersion, relaxed 32 placings of 2 pairs of endings, and has a work of separation of 1.47 J/m² for this one", "Ca₄As₂O ends, before relaxing and in one cell of its face, in Ca, As at 0.5 Å, Ca₂O at 2.6 Å", "MgCu₂ ends, before relaxing and in one cell of its face, in Cu₂, Mg at 0.9 Å, Cu₂ at 1.7 Å, Mg at 2.6 Å"], "other_endings": ["in the same DFT with MgCu₂ ending in Mg, Cu₂ at 0.9 Å, Mg at 1.7 Å, Cu₂ at 2.6 Å, which ranks 0.14 J/m² behind: electron barrier 0.48 eV, hole barrier 1.38 eV, dipole +1.16 eV and work of separation 1.05 J/m², with a bare work function of 3.69 eV for MgCu₂ and Mg–As nearest across (its joined cell's furthest atom, of Mg, moved 0.64 Å)"], "bonding": "shortest distance across 2.43 Å (Cu–As, the film's atom first); contacts within 1.17 times their covalent radii and 0.7 Å of both atoms' shortest: Cu–As 6.8 per nm² at 2.43–2.69 Å, Cu–Ca 11.7 per nm² at 2.65–3.59 Å, Mg–Ca 2.9 per nm² at 3.13–3.41 Å", "structure": {"cell_A": [[4.53, 9.061, 0.0], [-9.061, 4.53, 0.0], [0.0, 0.0, 46.08]], "symbols": "Ca As Ca Ca O As Ca Ca As Ca Ca O As Ca Ca As Ca Ca O As Ca Ca As Ca Ca O As Ca Ca As Ca Ca O As Ca Ca As Ca Ca O As Ca Ca As Ca Ca O As Ca Ca As Ca Ca O As Ca Ca As Ca Ca O As Ca Ca As Ca Ca O As Ca Ca As Ca Ca O As Ca Ca As Ca Ca O As Ca Ca As Ca Ca O As Ca Ca As Ca Ca O As Ca Ca As Ca Ca O As Ca Mg Cu Cu Mg Cu Cu Mg Cu Cu Mg Cu Cu Mg Cu Cu Mg Cu Cu Mg Cu Cu Mg Cu Cu Mg Cu Cu Mg Cu Cu Mg Cu Cu Mg Cu Cu Mg Cu Cu Mg Cu Cu Mg Cu Cu Mg Cu Cu Mg Cu Cu Mg Cu Cu Mg Cu Cu Mg Cu Cu Mg Cu Cu Mg Cu Cu Mg Cu Cu Mg Cu Cu Mg Cu Cu Mg Cu Cu Mg Cu Cu Mg Cu Cu", "substrate_atoms": 105, "positions_from_the_learned_potential_A": [[-4.53, 4.53, 6.6], [-2.27, 6.79, 7.0], [-2.27, 4.53, 9.11], [-4.53, 6.8, 9.12], [-4.53, 4.53, 9.07], [-2.27, 6.8, 11.21], [-4.53, 4.53, 11.74], [-2.27, 6.8, 14.16], [-4.53, 4.53, 14.69], [-4.53, 6.8, 16.79], [-2.27, 4.53, 16.79], [-2.27, 6.8, 16.79], [-0.0, 9.06, 18.89], [-2.27, 6.8, 19.42], [-4.53, 4.53, 21.84], [-2.27, 6.8, 22.37], [-2.23, 4.52, 24.47], [-4.5, 6.78, 24.38], [-4.49, 4.55, 24.45], [-2.2, 6.89, 26.67], [-0.7, 9.42, 27.5], [-4.53, 9.06, 6.6], [-2.27, 11.32, 7.0], [-2.27, 9.06, 9.11], [-4.53, 11.33, 9.12], [-4.53, 9.06, 9.07], [-2.27, 11.33, 11.21], [-4.53, 9.06, 11.74], [-2.27, 11.33, 14.16], [-4.53, 9.06, 14.69], [-4.53, 11.33, 16.79], [-2.27, 9.06, 16.79], [-2.27, 11.33, 16.79], [-4.53, 4.53, 18.89], [-2.27, 11.33, 19.42], [-4.53, 9.06, 21.84], [-2.27, 11.33, 22.37], [-2.23, 9.07, 24.33], [-4.54, 11.35, 24.29], [-4.52, 9.06, 24.35], [-2.4, 11.4, 26.38], [-4.27, 4.81, 27.2], [0.0, 0.0, 6.6], [-6.8, 6.79, 7.0], [-6.8, 4.53, 9.11], [-0.0, 2.27, 9.12], [4.53, 9.06, 9.07], [-6.8, 6.8, 11.21], [-9.06, 4.53, 11.74], [-6.8, 6.8, 14.16], [-9.06, 4.53, 14.69], [0.0, 2.27, 16.79], [-6.8, 4.53, 16.79], [-6.8, 6.8, 16.79], [-4.53, 9.06, 18.89], [-6.8, 6.8, 19.42], [-9.06, 4.53, 21.84], [-6.8, 6.8, 22.37], [-6.78, 4.57, 24.52], [-0.01, 2.22, 24.42], [4.49, 9.05, 24.5], [-6.59, 6.79, 26.61], [-4.49, 9.19, 26.73], [0.0, 4.53, 6.6], [2.26, 6.79, 7.0], [2.26, 4.53, 9.11], [-0.0, 6.8, 9.12], [-0.0, 4.53, 9.07], [2.27, 6.8, 11.21], [0.0, 4.53, 11.74], [2.27, 6.8, 14.16], [0.0, 4.53, 14.69], [0.0, 6.8, 16.79], [-6.8, 9.06, 16.79], [2.27, 6.8, 16.79], [4.53, 9.06, 18.89], [2.27, 6.8, 19.42], [0.0, 4.53, 21.84], [2.27, 6.8, 22.37], [2.26, 4.53, 24.35], [-0.0, 6.81, 24.59], [0.02, 4.49, 24.54], [2.23, 6.66, 26.57], [4.3, 8.76, 27.06], [0.0, 9.06, 6.6], [-2.27, 2.26, 7.0], [2.26, 9.06, 9.11], [-0.0, 11.33, 9.12], [-0.0, 9.06, 9.07], [-2.27, 2.27, 11.21], [0.0, 9.06, 11.74], [-2.27, 2.27, 14.16], [0.0, 9.06, 14.69], [-4.53, 2.27, 16.79], [2.27, 9.06, 16.79], [-2.27, 2.27, 16.79], [-0.0, 4.53, 18.89], [-2.27, 2.27, 19.42], [0.0, 9.06, 21.84], [-2.27, 2.27, 22.37], [2.19, 9.06, 24.49], [-4.54, 2.28, 24.47], [-0.02, 9.07, 24.25], [-2.29, 2.22, 26.58], [0.31, 4.22, 27.05], [-5.81, 6.59, 39.48], [2.68, 6.57, 38.74], [1.57, 4.34, 38.74], [-4.67, 8.85, 37.92], [-4.67, 6.02, 37.1], [-6.93, 7.15, 37.1], [2.13, 5.46, 36.25], [-5.24, 7.72, 35.42], [-4.1, 9.99, 35.42], [0.99, 3.19, 34.58], [-5.8, 9.42, 33.76], [-3.54, 8.29, 33.76], [-5.85, 6.5, 32.96], [2.75, 6.61, 32.03], [1.52, 4.4, 32.06], [-4.78, 8.69, 31.4], [-4.82, 5.9, 30.38], [-7.02, 7.14, 30.53], [2.25, 5.47, 29.59], [-5.5, 7.69, 28.81], [-4.16, 9.83, 29.27], [-3.54, 11.12, 39.48], [0.42, 2.04, 38.74], [3.84, 8.87, 38.74], [-6.94, 4.32, 37.92], [-2.41, 10.55, 37.1], [-4.67, 11.68, 37.1], [-0.14, 0.93, 36.25], [-2.97, 12.25, 35.42], [-6.37, 5.46, 35.42], [3.26, 7.72, 34.58], [-8.07, 4.89, 33.76], [-5.8, 3.76, 33.76], [-3.54, 11.09, 32.88], [0.35, 2.2, 32.15], [3.85, 8.88, 32.13], [-6.94, 4.29, 31.2], [-2.25, 10.48, 30.43], [-4.54, 11.89, 30.35], [-0.13, 1.15, 29.83], [-2.67, 12.05, 28.68], [-6.71, 5.46, 28.74], [-1.28, 4.32, 39.48], [-1.85, 8.84, 38.74], [-2.96, 6.61, 38.74], [-0.14, 6.59, 37.92], [-0.14, 3.76, 37.1], [-2.4, 4.89, 37.1], [-2.41, 7.72, 36.25], [-0.7, 5.45, 35.42], [0.43, 7.73, 35.42], [-3.54, 5.46, 34.58], [-1.27, 7.16, 33.76], [1.0, 6.02, 33.76], [-1.26, 4.39, 32.9], [-1.79, 8.77, 32.03], [-3.02, 6.56, 32.07], [-0.13, 6.65, 31.13], [-0.16, 3.97, 30.27], [-2.51, 4.89, 30.37], [-2.76, 7.61, 29.53], [-1.01, 5.91, 28.72], [1.06, 7.51, 28.53], [0.99, 8.85, 39.48], [-4.11, 4.31, 38.74], [-0.69, 11.14, 38.74], [-2.41, 2.06, 37.92], [2.12, 8.29, 37.1], [-0.14, 9.42, 37.1], [-4.67, 3.19, 36.25], [1.56, 9.98, 35.42], [-1.83, 3.2, 35.42], [-1.27, 9.99, 34.58], [-3.54, 2.63, 33.76], [-1.27, 1.49, 33.76], [1.0, 8.82, 32.92], [-4.11, 4.31, 32.12], [-0.65, 11.02, 32.13], [-2.4, 2.1, 31.32], [2.26, 8.39, 30.4], [-0.01, 9.31, 30.31], [-4.67, 3.06, 29.8], [1.81, 10.06, 28.75], [-1.93, 3.26, 28.75]], "relaxed_positions_A": [[-4.53, 4.53, 6.6], [-2.27, 6.79, 7.0], [-2.27, 4.53, 9.11], [-4.53, 6.8, 9.12], [-4.53, 4.53, 9.07], [-2.27, 6.8, 11.21], [-4.53, 4.53, 11.74], [-2.27, 6.8, 14.16], [-4.53, 4.53, 14.69], [-4.53, 6.8, 16.79], [-2.27, 4.53, 16.79], [-2.27, 6.8, 16.79], [0.0, 9.06, 18.89], [-2.27, 6.8, 19.42], [-4.53, 4.53, 21.84], [-2.27, 6.8, 22.37], [-2.24, 4.52, 24.48], [-4.5, 6.78, 24.39], [-4.5, 4.55, 24.34], [-2.2, 6.9, 26.65], [-0.73, 9.4, 27.53], [-4.53, 9.06, 6.6], [-2.27, 11.32, 7.0], [-2.27, 9.06, 9.11], [-4.53, 11.33, 9.12], [-4.53, 9.06, 9.07], [-2.27, 11.33, 11.21], [-4.53, 9.06, 11.74], [-2.27, 11.33, 14.16], [-4.53, 9.06, 14.69], [-4.53, 11.33, 16.79], [-2.27, 9.06, 16.79], [-2.27, 11.33, 16.79], [-4.53, 4.53, 18.89], [-2.27, 11.33, 19.42], [-4.53, 9.06, 21.84], [-2.27, 11.33, 22.37], [-2.23, 9.08, 24.34], [-4.54, 11.36, 24.31], [-4.52, 9.06, 24.35], [-2.38, 11.42, 26.41], [-4.25, 4.85, 27.28], [0.0, 0.0, 6.6], [-6.8, 6.79, 7.0], [-6.8, 4.53, 9.11], [-0.0, 2.27, 9.12], [4.53, 9.06, 9.07], [-6.8, 6.8, 11.21], [-9.06, 4.53, 11.74], [-6.8, 6.8, 14.16], [-9.06, 4.53, 14.69], [0.0, 2.27, 16.79], [-6.8, 4.53, 16.79], [-6.8, 6.8, 16.79], [-4.53, 9.06, 18.89], [-6.8, 6.8, 19.42], [-9.06, 4.53, 21.84], [-6.8, 6.8, 22.37], [-6.78, 4.57, 24.52], [-0.02, 2.23, 24.43], [4.5, 9.06, 24.45], [-6.6, 6.78, 26.62], [-4.5, 9.19, 26.74], [0.0, 4.53, 6.6], [2.26, 6.79, 7.0], [2.26, 4.53, 9.11], [-0.0, 6.8, 9.12], [-0.0, 4.53, 9.07], [2.27, 6.8, 11.21], [0.0, 4.53, 11.74], [2.27, 6.8, 14.16], [0.0, 4.53, 14.69], [0.0, 6.8, 16.79], [-6.8, 9.06, 16.79], [2.27, 6.8, 16.79], [4.53, 9.06, 18.89], [2.27, 6.8, 19.42], [0.0, 4.53, 21.84], [2.27, 6.8, 22.37], [2.26, 4.53, 24.36], [-0.0, 6.81, 24.58], [0.01, 4.5, 24.48], [2.24, 6.66, 26.57], [4.3, 8.77, 27.08], [0.0, 9.06, 6.6], [-2.27, 2.26, 7.0], [2.26, 9.06, 9.11], [-0.0, 11.33, 9.12], [-0.0, 9.06, 9.07], [-2.27, 2.27, 11.21], [0.0, 9.06, 11.74], [-2.27, 2.27, 14.16], [0.0, 9.06, 14.69], [-4.53, 2.27, 16.79], [2.27, 9.06, 16.79], [-2.27, 2.27, 16.79], [0.0, 4.53, 18.89], [-2.27, 2.27, 19.42], [0.0, 9.06, 21.84], [-2.27, 2.27, 22.37], [2.2, 9.06, 24.5], [-4.54, 2.29, 24.48], [-0.01, 9.07, 24.22], [-2.28, 2.24, 26.59], [0.33, 4.21, 27.09], [-5.81, 6.58, 39.57], [2.68, 6.56, 38.83], [1.56, 4.33, 38.83], [-4.68, 8.84, 38.0], [-4.68, 6.01, 37.19], [-6.94, 7.14, 37.18], [2.12, 5.45, 36.34], [-5.24, 7.71, 35.51], [-4.11, 9.98, 35.51], [0.99, 3.18, 34.67], [-5.81, 9.41, 33.85], [-3.54, 8.28, 33.85], [-5.84, 6.5, 33.03], [2.74, 6.62, 32.11], [1.51, 4.39, 32.13], [-4.78, 8.7, 31.44], [-4.82, 5.88, 30.43], [-7.03, 7.15, 30.56], [2.27, 5.49, 29.62], [-5.47, 7.68, 28.88], [-4.15, 9.83, 29.29], [-3.55, 11.11, 39.57], [0.41, 2.03, 38.83], [3.83, 8.86, 38.83], [-6.94, 4.31, 38.0], [-2.41, 10.54, 37.19], [-4.68, 11.68, 37.18], [-0.15, 0.92, 36.34], [-2.98, 12.24, 35.51], [-6.37, 5.45, 35.51], [3.25, 7.71, 34.67], [-8.07, 4.88, 33.85], [-5.81, 3.75, 33.85], [-3.55, 11.08, 32.97], [0.37, 2.18, 32.22], [3.84, 8.87, 32.2], [-6.95, 4.28, 31.24], [-2.27, 10.47, 30.5], [-4.56, 11.86, 30.42], [-0.14, 1.16, 29.85], [-2.7, 12.03, 28.74], [-6.71, 5.46, 28.79], [-1.28, 4.31, 39.57], [-1.85, 8.83, 38.83], [-2.97, 6.6, 38.83], [-0.15, 6.58, 38.0], [-0.15, 3.75, 37.19], [-2.41, 4.88, 37.18], [-2.41, 7.71, 36.34], [-0.71, 5.44, 35.51], [0.42, 7.72, 35.51], [-3.54, 5.45, 34.67], [-1.28, 7.15, 33.85], [0.99, 6.02, 33.85], [-1.26, 4.4, 32.97], [-1.8, 8.76, 32.11], [-3.01, 6.55, 32.14], [-0.13, 6.65, 31.16], [-0.17, 3.95, 30.32], [-2.51, 4.88, 30.42], [-2.76, 7.58, 29.57], [-1.01, 5.88, 28.75], [1.01, 7.49, 28.56], [0.98, 8.84, 39.57], [-4.12, 4.3, 38.83], [-0.7, 11.13, 38.83], [-2.41, 2.05, 38.0], [2.12, 8.28, 37.19], [-0.15, 9.41, 37.18], [-4.68, 3.18, 36.34], [1.55, 9.97, 35.51], [-1.84, 3.19, 35.51], [-1.28, 9.98, 34.67], [-3.54, 2.62, 33.85], [-1.28, 1.48, 33.85], [1.0, 8.81, 32.99], [-4.11, 4.31, 32.19], [-0.68, 11.01, 32.21], [-2.4, 2.09, 31.37], [2.24, 8.37, 30.44], [-0.01, 9.32, 30.36], [-4.66, 3.03, 29.83], [1.8, 10.06, 28.78], [-1.94, 3.25, 28.8]], "largest_force_eV_per_A": 0.03}, "run_times": ["structure search with the learned potential PET-MAD and D3 (189 atoms): 323 s on 16 vCPUs (AMD EPYC).", "r²SCAN+rVV10 potentials and edges of a bulk crystal in our DFT code (7 atoms): 5 s on 16 vCPUs (AMD EPYC).", "HSE06 band edges of a bulk crystal in our DFT code (7 atoms): 9 s on 16 vCPUs (AMD EPYC).", "r²SCAN+rVV10 relaxation of a slab in our DFT code, 5 runs (84 to 189 atoms): 46 to 1,019 s each on 16 vCPUs (AMD EPYC, Intel Xeon).", "r²SCAN+rVV10 single point of a slab in our DFT code, 2 runs (189 atoms): 725 to 1,291 s each on 60 vCPUs (AMD EPYC, Intel Xeon).", "r²SCAN+rVV10 single point of a slab in our DFT code, 3 runs (84 to 105 atoms): 61 to 219 s each on 16 vCPUs (AMD EPYC)."]}